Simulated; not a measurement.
{"formula": "KFePt3O8", "space_group": "Cm", "property": "altermagnetism and spin splitting", "method": {"name": "r²SCAN", "program": "dft", "known_error": "Its classing of a given order agreed with a second analysis for all 137 antiferromagnets in our tests, so it is as sure as the calculated order and structure."}, "notes": ["The values leave out spin–orbit coupling.", "The remaining notes are on the crystal's structure and ground state.", "r²SCAN can choose the wrong magnetic order, or give one to a crystal that really has none."], "caution": "The crystal's structure or ground state is in some doubt; see the notes after the results.", "structure": {"cell": {"a": 13.96, "b": 3.115, "c": 9.652, "beta": 131.58}, "sites": [["K", "2a", 0, 0, 0], ["Fe", "2a", 0.3343, 0, 0.184], ["Pt", "2a", 0.1342, 0, 0.4623], ["Pt", "2a", 0.6581, 0, 0.8142], ["Pt", "2a", 0.8513, 0, 0.5297], ["O", "2a", 0.0402, 0, 0.7406], ["O", "2a", 0.2815, 0, 0.919], ["O", "2a", 0.3498, 0, 0.3992], ["O", "2a", 0.3347, 0, 0.6513], ["O", "2a", 0.6565, 0, 0.3481], ["O", "2a", 0.6092, 0, 0.565], ["O", "2a", 0.7057, 0, 0.0596], ["O", "2a", 0.9475, 0, 0.2572]], "relaxed_in": "r²SCAN", "starting_structure": "a guess, made by putting other elements into another crystal's structure, and relaxing or resizing it with learned potentials"}, "values": {"is_altermagnet": false, "largest_spin_moment_within_a_sphere_μB": 3.8}, "ground_state": {"method": "r²SCAN", "program": "dft", "energy_above_hull_meV_per_atom": 0, "magnetic_order": "antiferromagnetic"}, "notes_on_the_results": {"notes": ["In the calculated order, spins are opposed in all of the Fe–Fe pairs at 3.12 Å. The real crystal's pattern can be another.", "It isn't an altermagnet, since a translation takes one spin's atoms to the other's, which makes the two spins' bands the same at every k-point. None of the orders that were searched is one.", "The remaining notes are on the crystal's structure and ground state.", "The crystal's relaxation moved far from the starting structure.", "Without a U, the gap in r²SCAN of a compound with moments on an open d shell can be several times too narrow."]}}